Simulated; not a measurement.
{"material": "F-43m AlP(111)A on R3m InSe(0001)", "family": "junctions of semiconductors and insulators", "design": {"substrate": "InSe R3m", "film": "AlP", "fit": 1}, "method": "One abrupt interface between two stoichiometric slabs in vacuum, at 0 K, with the film strained to the substrate. Each crystal was relaxed beforehand in r²SCAN+rVV10 in VASP. The learned potential PET-MAD ranked its faces and endings, and with D3 chose the arrangement, and but for a ferromagnet set the film's thinning and inner displacements and each slab's far face, which DFT holds as they are. r²SCAN+rVV10 in our DFT code (PAW, 480 eV, dipole correction) relaxed up to 6 Å on each side of the interface, and the same atoms of each slab alone, for up to three pairs of endings. The values are those of the pair with the highest work of separation less what its two cuts cost in the potential. Band edges are those of the unstrained bulk crystals in HSE06, plus any spin–orbit shift from r²SCAN in VASP, lined up by the atoms' potentials in each slab's middle, and followed to the interface along any field there.", "check_against_measurements": {"summary": "The valence offsets were compared with published measurements on 103 pairs, whatever face was measured, and the conduction offsets on 40, many of them derived from measured gaps. They were 0.91 and 0.93 eV off (root mean square). Half of the valence offsets were within 0.38 eV, but 19 missed by over 1 eV, and the worst by 3.9 eV. Sorted afterwards, those with a face that is said to be made neutral by a partly filled plane, or with a warning of a field, did no better than predicting no change, and those with a gap of over 6 eV were about 1.2 eV off. The work and the dipole are unchecked. About a fifth of the library was added after this comparison: most of its magnets, ordered alloys and semimetals, every crystal of over 24 atoms, and those with Pr, Nd or a noble gas.", "properties": {"valence offset": {"bar": "missed, with a mean error in a change of 0.92 eV, against a bar of 0.35 and 1.76 for predicting no change", "least_change_taken_as_resolved": "0.95 eV"}, "conduction offset": {"bar": "missed, with a mean error in a change of 0.70 eV, against a bar of 0.35 and 1.42 for predicting no change", "least_change_taken_as_resolved": "0.95 eV"}}}, "known_limit": "Where a line on other endings gives only their values, their warnings weren't printed. Such an ending may have a field, charge in its bands, next to no gap or rearranged atoms, as about half of those in a test of junctions did. Our DFT code often warns that a k-mesh, which is shifted off Γ, lacks the crystal's symmetry. For 107 bulk crystals with that warning, the HSE06 gaps were within 0.1 eV of VASP's. Its effect on the slabs is untested.", "warnings": ["Nothing tests whether the two crystals would react, or whether this interface could be grown. Other faces, endings or oxygen contents can give very different values."], "caution": "Some of these results are doubtful; see the notes after them.", "substrate": {"formula": "InSe", "space_group": "R3m", "lattice_lengths_A": [4.022, 4.022, 25.297], "face": "(0001)", "cells_in_the_ending": 1, "outer_planes_before_relaxing": "Se, In at 1.3 Å", "hse06_gap_eV": 1.12, "spin_orbit_coupling_included": true, "bare_ionisation_energy_eV": 5.68, "bare_electron_affinity_eV": 4.55}, "film": {"formula": "AlP", "space_group": "F-43m", "lattice_lengths_A": [5.464, 5.464, 5.464], "face": "(111)A", "cells_in_the_ending": 4, "outer_planes_before_relaxing": "P, Al₄ at 2.4 Å", "hse06_gap_eV": 2.27, "spin_orbit_coupling_included": false, "bare_ionisation_energy_eV": 6.66, "bare_electron_affinity_eV": 4.39}, "fit": "4 cells of AlP(111)A on 4 of InSe(0001), with [10-1] along [1-210], in 56.0 Å² and 104 atoms; the film is strained by +4.1% and +4.1% in the plane and −1.7% along its normal", "values": {"valence_offset_eV": -1.21, "conduction_offset_eV": -0.07, "work_of_separation_J_per_m2": 0.6, "shortest_distance_across_A": 2.22, "interface_dipole_eV": -0.23, "alignment": "between types I and II, as the two conduction edges are nearly level"}, "standard_errors": {"work_of_separation_J_per_m2": 0.06, "valence_offset_eV": 0.84, "conduction_offset_eV": 0.84, "interface_dipole_eV": 0.35, "shortest_distance_across_A": 0.24}, "definitions": {"valence_offset_eV": "The film's valence edge less the substrate's.", "conduction_offset_eV": "The film's conduction edge less the substrate's.", "work_of_separation_J_per_m2": "The energy to part the interface into two relaxed slabs, with the film still strained.", "shortest_distance_across_A": "The shortest distance between an atom of the substrate and one of the film.", "interface_dipole_eV": "How far joining raises the film's levels against the substrate's, from where a common vacuum level puts them.", "standard_errors": "Rough allowances for tied endings, a field in a slab or charge in r²SCAN's bands. They aren't statistical, and leave out the method's own error."}, "search": ["the learned potential PET-MAD, with D3's dispersion, relaxed 32 placings of 2 pairs of endings, and has a work of separation of 0.63 J/m² for this one", "InSe ends, before relaxing and in one cell of its face, in Se, In at 1.3 Å", "AlP(111)A is made neutral by a partly filled outer plane, and ends, before relaxing and in 4 cells of its face, in P, Al₄ at 2.4 Å"], "other_endings": ["in the same DFT with AlP ending in Al₃, P₄ at 0.8 Å, which ranks 0.02 J/m² behind: valence offset +0.46 eV, conduction offset +1.60 eV, dipole +0.47 eV and work of separation 0.47 J/m²", "another pair of endings ties with the first, in this ranking or in the potential's alone, so its values could have come first"], "bonding": "shortest distance across 2.22 Å (P–Se, the film's atom first); contacts within 1.17 times their covalent radii and 0.7 Å of both atoms' shortest: P–Se 1.8 per nm² at 2.22 Å, Al–Se 7.1 per nm² at 2.45–2.63 Å, P–In 3.6 per nm² at 2.54–2.55 Å", "structure": {"cell_A": [[8.044, 0.0, 0.0], [-4.022, 6.966, 0.0], [0.0, 0.0, 57.6]], "symbols": "Se In In Se Se In In Se Se In In Se Se In In Se Se In In Se Se In In Se Se In In Se Se In In Se Se In In Se Se In In Se Se In In Se Se In In Se P P P Al Al Al Al P P P P Al Al Al Al P P P P Al Al Al Al P P P P Al Al Al Al P P P P Al Al Al Al P P P P Al Al Al Al P P P P Al Al Al Al P", "substrate_atoms": 48, "positions_from_the_learned_potential_A": [[2.02, 3.49, 6.85], [0.0, 2.33, 8.12], [-0.0, 2.32, 10.91], [4.02, 0.0, 12.19], [-0.0, 2.32, 15.29], [2.01, 1.16, 16.56], [2.01, 1.16, 19.35], [0.0, 2.32, 20.62], [2.01, 1.16, 23.72], [-0.0, 0.0, 24.96], [-1.29, 5.31, 27.2], [2.35, 1.06, 28.89], [4.03, 0.01, 6.85], [-2.01, 5.81, 8.12], [-2.01, 5.81, 10.91], [2.01, 3.48, 12.19], [-2.01, 5.81, 15.29], [0.0, 4.64, 16.56], [0.0, 4.64, 19.35], [-2.01, 5.81, 20.62], [-0.0, 4.64, 23.72], [6.0, 3.47, 25.04], [-0.03, 0.13, 27.79], [1.58, 6.69, 29.03], [-2.01, 3.49, 6.85], [4.03, 2.33, 8.12], [4.02, 2.32, 10.91], [8.04, 0.0, 12.19], [4.02, 2.32, 15.29], [6.03, 1.16, 16.56], [6.03, 1.16, 19.35], [4.02, 2.32, 20.62], [6.03, 1.16, 23.72], [4.0, 0.03, 25.09], [2.07, 3.49, 27.78], [-0.95, 2.31, 29.05], [0.0, 0.01, 6.85], [2.02, 5.81, 8.12], [2.01, 5.81, 10.91], [6.03, 3.48, 12.19], [2.01, 5.81, 15.29], [4.02, 4.64, 16.56], [4.02, 4.64, 19.35], [2.01, 5.81, 20.62], [4.02, 4.64, 23.72], [2.0, 3.49, 24.95], [4.88, 1.88, 27.46], [4.36, 4.55, 28.86], [0.12, 0.07, 50.75], [2.11, 3.51, 50.75], [4.09, 0.07, 50.75], [0.55, 4.96, 49.83], [6.13, 0.7, 49.83], [3.67, 4.96, 49.83], [2.11, 1.22, 49.87], [2.11, 1.22, 47.5], [4.15, 4.68, 47.53], [6.14, 1.24, 47.53], [0.08, 4.69, 47.53], [2.11, 5.86, 46.79], [0.12, 2.37, 46.8], [-1.91, 5.88, 46.8], [4.11, 2.37, 46.8], [4.14, 2.38, 44.42], [-1.9, 5.86, 44.42], [0.12, 2.38, 44.42], [2.13, 5.86, 44.42], [0.11, 0.06, 43.69], [2.13, 3.54, 43.69], [4.14, 0.06, 43.69], [-1.9, 3.54, 43.69], [-1.9, 3.54, 41.32], [4.14, 0.06, 41.32], [2.13, 3.54, 41.32], [0.12, 0.06, 41.32], [2.13, 1.22, 40.59], [4.14, 4.7, 40.59], [6.15, 1.22, 40.59], [0.11, 4.7, 40.59], [0.12, 4.7, 38.22], [6.15, 1.22, 38.22], [4.14, 4.7, 38.22], [2.13, 1.22, 38.22], [4.14, 2.38, 37.49], [-1.9, 5.86, 37.49], [0.11, 2.38, 37.49], [2.13, 5.86, 37.49], [2.12, 5.86, 35.11], [0.11, 2.38, 35.11], [-1.91, 5.87, 35.12], [4.13, 2.39, 35.14], [-1.91, 3.54, 34.43], [4.13, 0.07, 34.43], [2.13, 3.54, 34.4], [0.11, 0.06, 34.37], [0.12, 0.03, 31.97], [2.12, 3.53, 32.01], [4.14, 0.09, 32.07], [-1.93, 3.5, 32.06], [0.06, 4.7, 31.46], [6.18, 1.18, 31.13], [4.15, 4.68, 31.32], [2.14, 1.2, 31.33], [0.32, 4.75, 29.1]], "relaxed_positions_A": [[2.02, 3.49, 6.85], [0.0, 2.33, 8.12], [0.0, 2.32, 10.91], [4.02, 0.0, 12.19], [0.0, 2.32, 15.29], [2.01, 1.16, 16.56], [2.01, 1.16, 19.35], [0.0, 2.32, 20.62], [2.01, 1.16, 23.72], [-0.0, 0.01, 24.96], [-1.26, 5.28, 27.15], [2.33, 1.07, 28.9], [4.03, 0.01, 6.85], [-2.01, 5.81, 8.12], [-2.01, 5.81, 10.91], [2.01, 3.48, 12.19], [-2.01, 5.81, 15.29], [0.0, 4.64, 16.56], [0.0, 4.64, 19.35], [-2.01, 5.81, 20.62], [0.0, 4.64, 23.72], [6.02, 3.5, 25.02], [-0.06, 0.14, 27.8], [1.5, 6.71, 29.04], [-2.01, 3.49, 6.85], [4.03, 2.33, 8.12], [4.02, 2.32, 10.91], [8.04, 0.0, 12.19], [4.02, 2.32, 15.29], [6.03, 1.16, 16.56], [6.03, 1.16, 19.35], [4.02, 2.32, 20.62], [6.03, 1.16, 23.72], [3.98, -0.01, 25.09], [2.02, 3.5, 27.8], [-0.97, 2.3, 29.06], [0.0, 0.01, 6.85], [2.02, 5.81, 8.12], [2.01, 5.81, 10.91], [6.03, 3.48, 12.19], [2.01, 5.81, 15.29], [4.02, 4.64, 16.56], [4.02, 4.64, 19.35], [2.01, 5.81, 20.62], [4.02, 4.64, 23.72], [1.99, 3.49, 24.96], [4.86, 1.92, 27.4], [4.33, 4.58, 28.88], [0.11, 0.07, 50.78], [2.1, 3.51, 50.78], [4.08, 0.07, 50.78], [0.54, 4.96, 49.86], [6.12, 0.7, 49.86], [3.67, 4.96, 49.86], [2.1, 1.22, 49.91], [2.11, 1.22, 47.53], [4.14, 4.68, 47.56], [6.13, 1.24, 47.56], [0.07, 4.69, 47.56], [2.11, 5.86, 46.82], [0.11, 2.37, 46.83], [-1.92, 5.88, 46.83], [4.1, 2.37, 46.83], [4.13, 2.38, 44.45], [-1.9, 5.86, 44.45], [0.11, 2.38, 44.45], [2.12, 5.86, 44.45], [0.11, 0.06, 43.72], [2.12, 3.54, 43.72], [4.13, 0.06, 43.72], [-1.91, 3.54, 43.72], [-1.9, 3.54, 41.35], [4.13, 0.06, 41.35], [2.12, 3.54, 41.35], [0.11, 0.06, 41.35], [2.12, 1.22, 40.62], [4.13, 4.7, 40.62], [6.14, 1.22, 40.62], [0.11, 4.7, 40.62], [0.11, 4.7, 38.25], [6.14, 1.22, 38.25], [4.13, 4.7, 38.25], [2.12, 1.22, 38.25], [4.13, 2.38, 37.52], [-1.91, 5.86, 37.52], [0.11, 2.38, 37.52], [2.12, 5.86, 37.52], [2.11, 5.86, 35.14], [0.1, 2.38, 35.14], [-1.92, 5.87, 35.15], [4.12, 2.38, 35.17], [-1.92, 3.54, 34.44], [4.12, 0.07, 34.44], [2.12, 3.54, 34.42], [0.09, 0.06, 34.39], [0.09, 0.05, 32.0], [2.11, 3.54, 32.03], [4.13, 0.1, 32.09], [-1.94, 3.51, 32.08], [0.05, 4.72, 31.46], [6.16, 1.19, 31.14], [4.14, 4.69, 31.33], [2.12, 1.21, 31.34], [0.31, 4.84, 29.11]], "largest_force_eV_per_A": 0.018}, "notes_on_the_results": {"warnings": ["The slab of AlP carries a field, by which its levels are put 0.14 eV lower at the interface than in its middle. The values are less sure for that.", "Alone, the slab of AlP has states deep in its gap, as a face that isn't fully reconstructed does. Its bare levels, the dipole and the work may therefore be far from a real surface's.", "The interface has rearranged, moving an atom of Se in InSe by 2.6 Å. The work includes that, and another search could end elsewhere."]}, "run_times": ["structure search with the learned potential PET-MAD and D3 (104 atoms): 246 s on 16 vCPUs (AMD EPYC).", "r²SCAN+rVV10 potentials and edges of a bulk crystal in our DFT code, 2 runs (2 to 4 atoms): 8 to 12 s each on 16 vCPUs (AMD EPYC, Intel Xeon).", "HSE06 band edges of a bulk crystal in our DFT code, 2 runs (2 to 4 atoms): 4 to 13 s each on 16 vCPUs (AMD EPYC).", "r²SCAN+rVV10 relaxation of a slab in our DFT code, 5 runs (48 to 104 atoms): 23 to 131 s each on 16 vCPUs (AMD EPYC, Intel Xeon).", "r²SCAN+rVV10 single point of a slab in our DFT code, 5 runs (48 to 104 atoms): 22 to 270 s each on 16 vCPUs (AMD EPYC, Intel Xeon)."]}